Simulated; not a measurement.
{"material": "P6/mmm YCo₅(0001) on R-3 MgTiO₃(0001)", "family": "metals on semiconductors and insulators", "design": {"substrate": "MgTiO3", "film": "YCo5", "fit": 1}, "method": "One abrupt interface between two stoichiometric slabs in vacuum, at 0 K, with the film strained to the substrate. Indices are on the axes of each space group's standard setting. Each crystal was relaxed beforehand in r²SCAN+rVV10 in VASP. The learned potential PET-MAD ranked its faces and endings, and with D3 chose the arrangement, and but for magnetic metals and some other magnets set the film's thinning and inner displacements and each slab's far face, which DFT holds as they are. r²SCAN+rVV10 in our DFT code (PAW, 480 eV, dipole correction) relaxed up to 6 Å on each side of the interface, and the same atoms of each slab alone, for up to three pairs of endings. The values are those of the pair with the highest work of separation less the cost of its two cuts, which is the potential's less what the bare slabs gain in DFT. Band edges are those of the unstrained bulk crystals in HSE06, plus any spin–orbit shift from r²SCAN in VASP, lined up by the atoms' potentials in each slab's middle, and followed to the interface along any field there.", "check_against_measurements": {"summary": "The barriers were compared with published measurements on 249 pairs, whatever face was measured and with a pair's two barriers related by its measured gap, and were 0.45 eV off for electrons and 0.53 for holes (root mean square), with the largest misses on wide gaps. Their differences between two substrates under one metal beat predicting none, though for electrons only narrowly without the gaps of over 5 eV, but those between two metals on one substrate didn't: they were 0.44 eV off against 0.38, though 70% of those measured at 0.2 eV or more had the right sign. The works were compared with those of 62 pairs, mostly from liquid drops on ceramics or glass and then raised by 28% (the median by which the solid metals' calculated surface energies exceed their liquids' measured surface tensions), and were 0.76 J/m² too high on average, most of all on nitrides, SiC and diamond, and their differences were worse than predicting none (1.04 against 0.54 J/m²). The dipole is unchecked. Where two metals' barriers were calculated to differ by 0.65 eV or more, the measured difference was typically a third of that, so a ranking of metals is the calculation's, and may not hold in real contacts. The 25 electron barriers that were calculated at 0.6 eV or less, with 1.5 eV or more for holes, were 0.5 eV too low on average. About a fifth of the library was added after this comparison: most of its magnets, ordered alloys and semimetals, every crystal of over 24 atoms, and those with Pr, Nd or a noble gas. Eleven electron barriers with those metals, seven of them Cr's, were then 0.77 eV off, or 0.43 without Cr on BN, which was 2.2 eV too low. Three more were stopped unfinished.", "properties": {"electron barrier": {"bar": "missed, with an error in a change of substrate of 0.63 eV, against a bar of 0.40 and 1.31 for predicting no change", "least_change_taken_as_resolved": "0.65 eV"}, "hole barrier": {"bar": "missed, with an error in a change of substrate of 0.80 eV, against a bar of 0.40 and 1.71 for predicting no change", "least_change_taken_as_resolved": "0.8 eV"}}, "failed": {"a barrier's change between two metals on one substrate": "an error of 0.44 eV, against a bar of 0.40 and 0.38 for predicting no change", "work of separation": "an error in a change of 1.04 J/m², against a bar of 0.45 and 0.54 for predicting no change"}}, "known_limit": "Against measurements of liquid metals on crystals with a gap, this method's works of separation did worse than predicting no change. They are those of ideal, clean faces, and can be many times the measured ones, above all on diamond, SiC and nitrides. Our DFT code often warns that a k-mesh, which is shifted off Γ, lacks the crystal's symmetry. For 107 bulk crystals with that warning, the HSE06 gaps were within 0.1 eV of VASP's. Its effect on the slabs is untested.", "warnings": ["r²SCAN often makes a magnetic metal's moments too large, as it may YCo₅'s.", "Nothing tests how far the two crystals would react in time, or whether this interface could be grown. Other faces, endings or oxygen contents can give very different values."], "substrate": {"formula": "MgTiO3", "space_group": "R-3", "lattice_lengths_A": [5.045, 5.045, 13.805], "face": "(0001)", "cells_in_the_ending": 1, "outer_planes_before_relaxing": "Mg, O₃ at 0.9 Å, Ti at 1.7 Å, Ti at 2.3 Å", "on_the_relaxed_bare_face": "each element's outermost atom lies at a depth of 0.0 Å for Mg, 0.3 Å for O and 1.1 Å for Ti", "hse06_gap_eV": 5.27, "r2scan_rvv10_gap_without_spin_orbit_coupling_eV": 4.02, "spin_orbit_coupling_included": false, "bare_ionisation_energy_eV": 6.83, "bare_electron_affinity_eV": 1.57}, "film": {"formula": "YCo5", "space_group": "P6/mmm", "lattice_lengths_A": [4.921, 4.921, 3.888], "face": "(0001)", "cells_in_the_ending": 1, "outer_planes_before_relaxing": "Co₃, YCo₂ at 1.9 Å", "on_the_relaxed_bare_face": "each element's outermost atom lies at a depth of 0.0 Å for Co and 1.9 Å for Y", "note": "The lattice lengths are the unstrained crystal's, and the bare levels the strained film's.", "bare_work_function_eV": 4.35}, "fit": "1 cell of YCo₅(0001) on 1 of MgTiO₃(0001), with [2-1-10] along [1-210], in 22.0 Å² and 58 atoms; the film is strained by +2.5% and +2.5% in the plane and −2.8% along its normal", "values": {"electron_barrier_eV": 1.08, "hole_barrier_eV": 4.19, "work_of_separation_J_per_m2": 1.79, "shortest_distance_across_A": 2.1, "interface_dipole_eV": 1.71}, "standard_errors": {"work_of_separation_J_per_m2": 0.03, "electron_barrier_eV": 0.25, "hole_barrier_eV": 0.25, "interface_dipole_eV": 0.03, "shortest_distance_across_A": 0.07}, "definitions": {"electron_barrier_eV": "The substrate's conduction edge less the Fermi level.", "hole_barrier_eV": "The Fermi level less the substrate's valence edge.", "work_of_separation_J_per_m2": "The energy to part the interface into two relaxed slabs, with the film still strained.", "shortest_distance_across_A": "The shortest distance between an atom of the substrate and one of the film.", "interface_dipole_eV": "How far joining raises the film's levels against the substrate's, from where a common vacuum level puts them.", "standard_errors": "Rough allowances for tied endings, a field in a slab, charge in r²SCAN's bands or a semimetal's gap on the k-mesh. They aren't statistical, and leave out the method's own error."}, "search": ["the learned potential PET-MAD, with D3's dispersion, relaxed 32 placings of 2 pairs of endings, and has a work of separation of 1.96 J/m² for this one", "MgTiO₃ ends, before relaxing and in one cell of its face, in Mg, O₃ at 0.9 Å, Ti at 1.7 Å, Ti at 2.3 Å", "YCo₅ ends, before relaxing and in one cell of its face, in Co₃, YCo₂ at 1.9 Å", "the potential has no spin, and was given Ni in place of Co", "in the search, magnetic YCo₅ kept its bulk's structure throughout"], "other_endings": ["in the same DFT with YCo₅ ending in YCo₂, Co₃ at 1.9 Å, which ranks 0.12 J/m² behind: electron barrier 0.57 eV, hole barrier 4.69 eV, dipole +1.76 eV and work of separation 1.73 J/m², with a bare work function of 3.90 eV for YCo₅ and Co–O nearest across (its joined cell's furthest atom, of Mg, moved 1.58 Å; less sure, for charge in r²SCAN's own bands and a rearranged joined cell)", "another pair of endings ties with the first, in this ranking or in the potential's alone, so its values could have come first"], "bonding": "shortest distance across 2.10 Å (Co–O, the film's atom first); contacts within 1.17 times their covalent radii and 0.7 Å of both atoms' shortest: Co–O 13.6 per nm² at 2.10 Å, Co–Mg 13.6 per nm² at 2.73–2.79 Å, Y–Mg 4.5 per nm² at 3.29 Å", "magnetism": ["bulk YCo₅ is ferromagnetic, with 0.5 µB on Y (opposed) and 1.7 to 1.8 µB on Co and 7.8 µB for each formula unit, which came lowest from 10 collinear starts in VASP's r²SCAN before it was relaxed, by 117 meV for each magnetic atom; longer and non-collinear orders weren't tried, and the real crystal's may differ", "in our DFT code's spheres, which differ from VASP's, its magnetic atoms nearest the interface have 1.8 to 1.9 µB on Co, against 2.0 µB on Co at the bare face; inside the slab they have 1.9 µB on Co", "with spins started as in the bulk, the joined cell has 24.3 µB, and its parts 25.0"], "moments_of_the_structures_atoms_bohr_magnetons": [0.0, -0.0, -0.0, -0.0, 0.0, 0.0, 0.0, 0.0, -0.0, 0.0, -0.0, 0.0, -0.0, 0.0, -0.0, -0.0, 0.0, -0.0, 0.0, -0.0, -0.0, 0.0, 0.0, 0.0, -0.0, -0.0, 0.0, 0.0, 0.0, 0.0, 0.0, 0.0, 0.0, 0.0, -0.01, -0.04, 0.01, 0.01, 0.01, -0.01, -0.27, 1.94, 1.94, 1.86, 1.87, 1.86, -0.26, 1.88, 1.88, 1.83, 1.84, 1.84, -0.23, 1.9, 1.92, 1.86, 1.87, 1.82], "structure": {"cell_A": [[5.045, 0.0, 0.0], [-2.522, 4.369, 0.0], [0.0, 0.0, 40.96]], "symbols": "Mg O O O Ti Ti O O O Mg Mg O O O Ti Ti O O O Mg Mg O O O Ti Ti O O O Mg Mg O O O Ti Ti O O O Mg Y Co Co Co Co Co Y Co Co Co Co Co Y Co Co Co Co Co", "substrate_atoms": 40, "positions_from_the_learned_potential_A": [[2.52, 4.37, 6.6], [1.63, 2.73, 6.94], [4.07, 1.59, 6.93], [1.86, 0.05, 6.93], [-0.0, 2.91, 7.76], [2.52, 1.46, 8.27], [0.85, 1.59, 9.13], [-1.57, 2.84, 9.13], [0.72, 4.31, 9.13], [5.04, 0.0, 10.08], [-0.0, 2.91, 10.62], [4.2, 1.29, 11.55], [1.54, 0.08, 11.55], [1.83, 2.99, 11.55], [2.52, 1.46, 12.35], [2.52, 4.37, 12.96], [3.36, 0.17, 13.77], [0.98, 1.37, 13.77], [3.22, 2.83, 13.77], [-0.0, 2.91, 14.66], [2.52, 1.46, 15.25], [-0.84, 4.2, 16.15], [1.54, 3.0, 16.15], [-0.7, 1.54, 16.15], [0.0, 0.0, 16.95], [-0.0, 2.91, 17.56], [-1.68, 3.08, 18.37], [0.98, 4.28, 18.37], [0.7, 1.37, 18.37], [2.52, 1.46, 19.24], [0.0, 0.0, 19.82], [1.69, 2.77, 20.77], [4.08, 1.52, 20.77], [1.8, 0.07, 20.77], [0.0, 2.91, 21.61], [2.52, 1.45, 22.11], [0.88, 1.66, 22.98], [-1.52, 2.77, 22.98], [0.64, 4.29, 22.98], [2.52, 4.37, 23.57], [2.53, 4.36, 34.36], [0.0, 2.91, 34.36], [2.53, 1.45, 34.36], [0.0, 4.36, 32.47], [1.26, 2.18, 32.47], [3.79, 2.18, 32.47], [2.53, 4.36, 30.58], [0.0, 2.91, 30.58], [2.53, 1.45, 30.58], [0.0, 4.36, 28.69], [1.26, 2.18, 28.69], [3.79, 2.18, 28.69], [2.53, 4.36, 26.79], [0.0, 2.91, 26.79], [2.53, 1.45, 26.79], [0.0, 4.36, 24.9], [1.26, 2.18, 24.9], [3.79, 2.18, 24.9]], "relaxed_positions_A": [[2.52, 4.37, 6.6], [1.63, 2.73, 6.94], [4.07, 1.59, 6.93], [1.86, 0.05, 6.93], [-0.0, 2.91, 7.76], [2.52, 1.46, 8.27], [0.85, 1.59, 9.13], [-1.57, 2.84, 9.13], [0.72, 4.31, 9.13], [5.04, 0.0, 10.08], [-0.0, 2.91, 10.62], [4.2, 1.29, 11.55], [1.54, 0.08, 11.55], [1.83, 2.99, 11.55], [2.52, 1.46, 12.35], [2.52, 4.37, 12.96], [3.36, 0.17, 13.77], [0.98, 1.37, 13.77], [3.22, 2.83, 13.77], [0.0, 2.91, 14.66], [2.52, 1.46, 15.25], [-0.84, 4.2, 16.15], [1.54, 3.0, 16.15], [-0.7, 1.54, 16.15], [0.0, 0.0, 16.95], [0.0, 2.91, 17.56], [-1.68, 3.08, 18.37], [0.98, 4.28, 18.37], [0.7, 1.37, 18.37], [2.52, 1.45, 19.27], [-0.01, -0.0, 19.84], [1.67, 2.76, 20.76], [4.06, 1.52, 20.76], [1.8, 0.07, 20.75], [-0.02, 2.91, 21.58], [2.5, 1.45, 22.14], [0.83, 1.63, 22.95], [-1.55, 2.8, 22.95], [0.64, 4.27, 22.95], [2.48, 4.35, 23.6], [2.58, 4.38, 34.43], [0.06, 2.92, 34.43], [2.58, 1.47, 34.43], [0.06, 4.38, 32.54], [1.32, 2.2, 32.54], [3.85, 2.2, 32.54], [2.58, 4.38, 30.65], [0.06, 2.92, 30.65], [2.58, 1.47, 30.65], [0.04, 4.38, 28.74], [1.32, 2.19, 28.75], [3.84, 2.19, 28.74], [2.58, 4.38, 26.89], [0.09, 2.94, 26.83], [2.57, 1.45, 26.81], [0.04, 4.36, 24.96], [1.15, 2.01, 24.98], [3.7, 2.31, 24.98]], "largest_force_eV_per_A": 0.076}, "run_times": ["structure search with the learned potential PET-MAD and D3 (58 atoms): 124 s on 16 vCPUs (Intel Xeon).", "r²SCAN+rVV10 potentials and edges of a bulk crystal in our DFT code (10 atoms): 5 s on 16 vCPUs (AMD EPYC).", "HSE06 band edges of a bulk crystal in our DFT code (10 atoms): 7 s on 16 vCPUs (AMD EPYC).", "r²SCAN+rVV10 relaxation of a slab in our DFT code, 5 runs (18 to 58 atoms): 29 to 991 s each on 16 vCPUs (AMD EPYC, Intel Xeon).", "r²SCAN+rVV10 single point of a slab in our DFT code, 5 runs (18 to 58 atoms): 33 to 686 s each on 16 vCPUs (AMD EPYC, Intel Xeon)."]}